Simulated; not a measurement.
{"series": "Local modes of Si_Hf–H_i in Hf₀.₅Zr₀.₅O₂ in hafnia's polar orthorhombic form, with Hf and Zr in alternate (001) planes, by charge", "what_changes": "the charge", "about": "These values are gathered from the members' own records, and the series may have further members that aren't given here. A pair of members is compared in the methods that have both. The methods disagree on it if two put it in opposite orders, each by more than any stated margin, and it's otherwise too close to tell if one is within that margin. Signs are counted likewise. A percentage is null where the mean size is within the margin. Agreement between methods doesn't show that they're right.", "quantities": [{"quantity": "the harmonic wavenumber of the highest local vibrational mode of the defect's light atoms and their neighbours, in cm⁻¹", "methods_and_checks": ["Plane-wave PAW DFT in VASP, by finite displacements, in cells of 64 to 224 sites. Each method relaxes the defect itself, on one fixed lattice. A mode counts as local only outside the host's phonon bands, so a defect with none may still vibrate faster than one whose mode lies in a gap between them. Another method's value is for the mode that is highest in r²SCAN, though it may not be that method's own highest. It's r²SCAN's value times their ratio, which may be from a smaller cell or fewer k-points. A small v is a vacancy. For modes of H, r²SCAN passed a check against 43 measured lines, mostly stretches, in Si, Ge, III–V and II–VI compounds and oxides. Taking the anharmonic fundamental where one is given, it was 3.3% off on average and 12% at worst, and its changes between defects in one host were 15% off, with the right sign in all 61 that were over 3%. Ten of those stretches have only a harmonic value, which was 5% too high on average. With the same anharmonic shifts, HSE06 was about 4% off (mostly too high), PBEsol 6% (mostly too low) and RPBE 3%."], "members": [{"member": "-1", "note": "In r²SCAN it lies 248% above the host's phonon bands. The light atom with the largest share is H (97%), which is nearest to Si at 1.40 Å.", "r²SCAN": 2725.0, "HSE06": 2719.0, "PBEsol": 2584.0, "RPBE": 2682.0}, {"member": "+1", "note": "In r²SCAN it lies 349% above the host's phonon bands. The light atom with the largest share is H (94%), which is nearest to O at 0.98 Å and Zr at 2.51 Å. Its form may be metastable in r²SCAN.", "r²SCAN": 3516.0, "HSE06": 3610.0, "PBEsol": 3221.0, "RPBE": 3330.0}], "agreement": {"margin": 10.0, "all methods": {"on_each_member's_sign": {"agree": 2, "disagree": 0}, "on_each_pair's_order": {"agree": 1, "disagree": 0}}, "HSE06 against r²SCAN": {"on_each_member's_sign": {"agree": 2, "disagree": 0}, "on_each_pair's_order": {"agree": 1, "disagree": 0}, "mean_difference": 44.0, "mean_absolute_difference_as_percent_of_the_mean_size": 1.6, "mean_absolute_difference_in_changes_between_members_as_percent_of_their_mean_size": 12.6}, "PBEsol against r²SCAN": {"on_each_member's_sign": {"agree": 2, "disagree": 0}, "on_each_pair's_order": {"agree": 1, "disagree": 0}, "mean_difference": -218.0, "mean_absolute_difference_as_percent_of_the_mean_size": 7.0, "mean_absolute_difference_in_changes_between_members_as_percent_of_their_mean_size": 19.5}, "RPBE against r²SCAN": {"on_each_member's_sign": {"agree": 2, "disagree": 0}, "on_each_pair's_order": {"agree": 1, "disagree": 0}, "mean_difference": -114.0, "mean_absolute_difference_as_percent_of_the_mean_size": 3.7, "mean_absolute_difference_in_changes_between_members_as_percent_of_their_mean_size": 18.1}}}]}